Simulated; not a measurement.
{"series": "Adsorption of the compounds MCp2 on Ge(100)-(2×1), with one H on each dimer atom", "what_changes": "the central atom M", "about": "These values are gathered from the members' own records, and the series may have further members that aren't given here. A pair of members is compared in the methods that have both. The methods disagree on it if two put it in opposite orders, each by more than any stated margin, and it's otherwise too close to tell if one is within that margin. Signs are counted likewise. A percentage is null where the mean size is within the margin. Agreement between methods doesn't show that they're right.", "quantities": [{"quantity": "adsorption energy, in eV", "methods_and_checks": ["Plane-wave PAW DFT, with one adsorbate in a periodic slab's cell. A learned potential proposed the poses, r²SCAN+rVV10 relaxed the best, and the other functionals took its lowest structure, which they relaxed again on metals and left as it was elsewhere, so another form may be lower in them. Each value is for the lowest structure found in which the adsorbate stays whole, counted from the clean slab and the free adsorbate, and is negative for binding. A member that reacted in every start, or in effect in its lowest structure, is missing. Reactions weren't searched for and no barrier was calculated, so a member with no remark on a lower product may be only metastable too. Members can also differ in their cell, as each one's coverage shows, and unlike surfaces in their slab's thickness and in how fully they're ended."], "members": [{"member": "MgCp2", "note": "0.8 per nm²; no bond to the surface; its class is unchecked against measurements", "r²SCAN+rVV10": -0.51, "rev-vdW-DF2": -0.46, "RPBE-D3": -0.49, "HSE06-D3": -0.66, "ωB97M-V": -0.62}, {"member": "CoCp2", "note": "0.8 per nm²; no bond to the surface; its class is unchecked against measurements; its own record has a doubt", "r²SCAN+rVV10": -0.52, "rev-vdW-DF2": -0.55, "RPBE-D3": -0.53, "HSE06-D3": -0.61}, {"member": "RuCp2", "note": "0.8 per nm²; no bond to the surface; its class is unchecked against measurements", "r²SCAN+rVV10": -0.56, "rev-vdW-DF2": -0.5, "RPBE-D3": -0.53, "HSE06-D3": -0.69, "ωB97M-V": -0.66}], "agreement": {"margin": 0.05, "all methods": {"on_each_member's_sign": {"agree": 3, "disagree": 0}, "on_each_pair's_order": {"agree": 0, "disagree": 0, "too_close_to_tell": 3}}, "rev-vdW-DF2 against r²SCAN+rVV10": {"on_each_member's_sign": {"agree": 3, "disagree": 0}, "on_each_pair's_order": {"agree": 0, "disagree": 0, "too_close_to_tell": 3}, "mean_difference": 0.0267, "mean_absolute_difference_as_percent_of_the_mean_size": 8.8, "mean_absolute_difference_in_changes_between_members_as_percent_of_their_mean_size": null}, "RPBE-D3 against r²SCAN+rVV10": {"on_each_member's_sign": {"agree": 3, "disagree": 0}, "on_each_pair's_order": {"agree": 0, "disagree": 0, "too_close_to_tell": 3}, "mean_difference": 0.0133, "mean_absolute_difference_as_percent_of_the_mean_size": 3.8, "mean_absolute_difference_in_changes_between_members_as_percent_of_their_mean_size": null}, "HSE06-D3 against r²SCAN+rVV10": {"on_each_member's_sign": {"agree": 3, "disagree": 0}, "on_each_pair's_order": {"agree": 0, "disagree": 0, "too_close_to_tell": 3}, "mean_difference": -0.123, "mean_absolute_difference_as_percent_of_the_mean_size": 23.3, "mean_absolute_difference_in_changes_between_members_as_percent_of_their_mean_size": null}, "ωB97M-V against r²SCAN+rVV10": {"on_each_member's_sign": {"agree": 2, "disagree": 0}, "on_each_pair's_order": {"agree": 0, "disagree": 0, "too_close_to_tell": 1}, "mean_difference": -0.105, "mean_absolute_difference_as_percent_of_the_mean_size": 19.6, "mean_absolute_difference_in_changes_between_members_as_percent_of_their_mean_size": 20.0}}}]}